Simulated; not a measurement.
{"series": "Nb in place of Al at the dislocations of Al", "what_changes": "the dislocation", "about": "These values are gathered from the members' own records, and the series may have further members that aren't given here. A pair of members is compared in the methods that have both. The methods disagree on it if two put it in opposite orders, each by more than any stated margin, and it's otherwise too close to tell if one is within that margin. Signs are counted likewise. A percentage is null where the mean size is within the margin. Agreement between methods doesn't show that they're right.", "quantities": [{"quantity": "the binding energy at the best place found, in eV (positive for attraction)", "methods_and_checks": ["Plane-wave PAW DFT, on periodic arrays of dislocations 1 to 4 nm apart. PBEsol relaxed the structures, or RPBE those of Fe, Co and Ni, and the other methods are single points. This kind of calculation narrowly missed its check against measurements. r²SCAN gave 9 of 13 bindings within a factor of 1.5 (median error 18%), while H in Al, N in Fe, O in Ta and Ag in Al were 36 to 70% too weak. Differences between like cases had 13 of 16 signs right, but a median error of 53%, where 50% was allowed. That covers only the hosts Al, Fe, Ni, Cu, Ag, Ta and W."], "members": [{"member": "1/2⟨110⟩ 60° dislocation", "note": "Its record lists doubts.", "PBEsol": -0.02, "r²SCAN": -0.01, "RPBE": -0.02}, {"member": "1/2⟨110⟩ edge dislocation", "note": "Its record lists doubts.", "PBEsol": -0.04, "r²SCAN": -0.03, "RPBE": -0.04}], "agreement": {"margin": 0.03, "all methods": {"on_each_member's_sign": {"agree": 0, "disagree": 0, "too_close_to_tell": 2}, "on_each_pair's_order": {"agree": 0, "disagree": 0, "too_close_to_tell": 1}}, "r²SCAN against PBEsol": {"on_each_member's_sign": {"agree": 0, "disagree": 0, "too_close_to_tell": 2}, "on_each_pair's_order": {"agree": 0, "disagree": 0, "too_close_to_tell": 1}, "mean_difference": 0.01, "mean_absolute_difference_as_percent_of_the_mean_size": null, "mean_absolute_difference_in_changes_between_members_as_percent_of_their_mean_size": null}, "RPBE against PBEsol": {"on_each_member's_sign": {"agree": 1, "disagree": 0, "too_close_to_tell": 1}, "on_each_pair's_order": {"agree": 0, "disagree": 0, "too_close_to_tell": 1}, "mean_difference": 0.0, "mean_absolute_difference_as_percent_of_the_mean_size": null, "mean_absolute_difference_in_changes_between_members_as_percent_of_their_mean_size": null}}}]}